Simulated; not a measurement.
{"series": "Selective deposition: Ru(tmm)(CO)₃ [tricarbonyl(trimethylenemethane)ruthenium] on a layer of SiMe₃(NMe₂) [(dimethylamino)trimethylsilane] on each surface", "what_changes": "the surface", "about": "These values are gathered from the members' own records, and the series may have further members that aren't given here. A pair of members is compared in the methods that have both. The methods disagree on it if two put it in opposite orders, each by more than any stated margin, and it's otherwise too close to tell if one is within that margin. Signs are counted likewise. A percentage is null where the mean size is within the margin. Agreement between methods doesn't show that they're right.", "quantities": [{"quantity": "the whole precursor's adsorption energy on the full layer, in eV", "methods_and_checks": ["Plane-wave PAW DFT on slabs in the DFT code. Learned potentials proposed the structures, r²SCAN+rVV10 converged them, and any other method is a single point on those. Energies have no zero-point terms. Each member has the fastest of its searched reactions, by transition-state theory at 250 °C and 10 Pa, so the sort can change along the series. A product can fall back until its by-product leaves, or until a further step uses it up, which is assumed to take a second. An H atom that splits off an arriving molecule on a metal is assumed not to return. The layer is one packing in a small periodic cell, on an ideal slab, and a missing molecule repeats in every cell. A real layer has a range of gaps, and boundaries and dirt, and can spread aside to make room. A co-reactant can also change it, as by hydrolysing a silane's remaining ligands. So these numbers don't say whether a real film grows. No barrier in a layer has been checked against a measurement. Forty cases on layers were searched again, from another seed and with twice the effort. In r²SCAN+rVV10, 76 bound states moved by 0.06 eV on average (5% of the binding), and three were lower by 0.2 to 0.9 eV. 126 reactions' tops moved by 0.15 eV (13% of their mean distance from the gas's level): 12 were lower by 0.2 to 1.3 eV, and 14 higher by 0.2 to 1.0. So the fastest rate at 250 °C moved over a hundredfold on 17 of 75 faces. Both searches share their potentials and their rules for sites, and can miss the same path. These are calculated steps on ideal slabs, and no forecast of whether or where a film grows, even where the methods agree. A rule that we built on such steps called 22 of 50 published cases of selective deposition rightly (44%), where always saying “no selectivity” gets 25."], "members": [{"member": "Ru(0001), with a quarter layer of O in hcp hollows (2×2)", "r²SCAN+rVV10": -2.21, "rev-vdW-DF2": -1.53, "optB88-vdW": -1.37}, {"member": "Si₀.₅Ge₀.₅(100), with OH on each dimer's Si and H on its Ge, on alternate sides of the row", "r²SCAN+rVV10": -0.48, "rev-vdW-DF2": -0.41, "optB88-vdW": -0.62, "HSE06-D3(BJ)": -0.48, "ωB97M-V": -0.53}, {"member": "W(110), with half a layer of O in threefold hollows (2×1)", "rev-vdW-DF2": -0.45, "optB88-vdW": -0.44}, {"member": "a disordered RuO₂ layer on Ru(0001), with 3.8 OH per nm² (a model of ruthenium's native oxide)", "r²SCAN+rVV10": -0.54, "rev-vdW-DF2": -0.43, "optB88-vdW": -0.67}, {"member": "amorphous Al₂O₃ with 7.2 F per nm²", "r²SCAN+rVV10": -0.9, "rev-vdW-DF2": -0.73, "HSE06-D3(BJ)": -0.91, "ωB97M-V": -0.94}, {"member": "amorphous Al₂O₃ with 7.2 OH per nm²", "r²SCAN+rVV10": -0.67, "rev-vdW-DF2": -0.57, "optB88-vdW": -0.86, "HSE06-D3(BJ)": -0.7, "ωB97M-V": -0.71}, {"member": "amorphous HfO₂ with 6.7 OH per nm²", "r²SCAN+rVV10": -0.72, "rev-vdW-DF2": -0.56, "optB88-vdW": -0.9, "HSE06-D3(BJ)": -0.77, "ωB97M-V": -0.82}, {"member": "amorphous InGaZnO₄ with 6.9 OH per nm²", "r²SCAN+rVV10": -0.41, "rev-vdW-DF2": -0.37, "optB88-vdW": -0.56, "HSE06-D3(BJ)": -0.46}, {"member": "amorphous Ta₂O₅ with 4.7 OH per nm²", "r²SCAN+rVV10": -0.54, "rev-vdW-DF2": -0.48, "optB88-vdW": -0.73, "HSE06-D3(BJ)": -0.57, "ωB97M-V": -0.62}, {"member": "amorphous TiO₂ with 4.1 OH per nm²", "r²SCAN+rVV10": -0.54, "rev-vdW-DF2": -0.5, "optB88-vdW": -0.74, "HSE06-D3(BJ)": -0.59, "ωB97M-V": -0.6}, {"member": "amorphous WO₃ with 4.1 OH per nm² (a model of tungsten's native oxide)", "r²SCAN+rVV10": -0.48, "rev-vdW-DF2": -0.42, "optB88-vdW": -0.63, "HSE06-D3(BJ)": -0.51, "ωB97M-V": -0.51}, {"member": "bare C54-TiSi₂(001)", "r²SCAN+rVV10": -2.34, "rev-vdW-DF2": -2.19, "optB88-vdW": -2.33}, {"member": "bare Cu(100)", "r²SCAN+rVV10": -0.58, "rev-vdW-DF2": -0.48, "optB88-vdW": -0.74}, {"member": "bare Mo(110)", "note": "It binds more strongly beyond a barrier to its entry.", "r²SCAN+rVV10": -0.34, "rev-vdW-DF2": -0.23, "optB88-vdW": -0.41}, {"member": "bare NiSi(010), in the setting Pnma, whose b is the shortest axis", "r²SCAN+rVV10": -1.15, "rev-vdW-DF2": -0.8, "optB88-vdW": -0.86}, {"member": "bare Pt(111)", "note": "It binds more strongly beyond a barrier to its entry.", "r²SCAN+rVV10": -0.54, "rev-vdW-DF2": -0.43, "optB88-vdW": -0.65}, {"member": "bare Rh(111)", "r²SCAN+rVV10": -0.8, "rev-vdW-DF2": -0.66, "optB88-vdW": -0.92}, {"member": "bare Ru(0001)", "note": "It binds more strongly beyond a barrier to its entry.", "r²SCAN+rVV10": -0.45, "rev-vdW-DF2": -0.33, "optB88-vdW": -0.55}, {"member": "bare Ru(10-10)", "r²SCAN+rVV10": -0.83, "rev-vdW-DF2": -0.68, "optB88-vdW": -0.98}, {"member": "bare Ta(110)", "r²SCAN+rVV10": -6.75, "rev-vdW-DF2": -5.8, "optB88-vdW": -5.79}, {"member": "bare W(110)", "note": "It binds more strongly beyond a barrier to its entry.", "r²SCAN+rVV10": -0.39, "rev-vdW-DF2": -0.29, "optB88-vdW": -0.52}, {"member": "bare WC(0001), ending in W", "r²SCAN+rVV10": -3.58, "rev-vdW-DF2": -3.36, "optB88-vdW": -3.14}, {"member": "bare amorphous Al₂O₃", "rev-vdW-DF2": -0.8, "optB88-vdW": -1.1, "HSE06-D3(BJ)": -1.01, "ωB97M-V": -0.96}, {"member": "bare amorphous HfO₂", "r²SCAN+rVV10": -1.03, "rev-vdW-DF2": -0.85, "optB88-vdW": -1.19, "HSE06-D3(BJ)": -1.12, "ωB97M-V": -1.04}, {"member": "bare β-Mo₂N(001)", "r²SCAN+rVV10": -2.78}, {"member": "dried amorphous SiO₂, with strained, exposed Si and 1.4 free OH per nm²", "r²SCAN+rVV10": -0.75, "rev-vdW-DF2": -0.59, "optB88-vdW": -0.94, "HSE06-D3(BJ)": -0.78, "ωB97M-V": -0.8}, {"member": "hydroxylated monoclinic HfO₂(-111), with 2.3 terminal OH and 2.3 bridging OH per nm²", "r²SCAN+rVV10": -0.44, "rev-vdW-DF2": -0.36, "optB88-vdW": -0.55, "HSE06-D3(BJ)": -0.47, "ωB97M-V": -0.49}, {"member": "hydroxylated wurtzite ZnO(0001), with 5.6 bridging OH per nm²", "r²SCAN+rVV10": -0.38, "rev-vdW-DF2": -0.33, "optB88-vdW": -0.51, "HSE06-D3(BJ)": -0.41}, {"member": "methylated amorphous SiO₂ (a model of SiOCH), with 2.8 Si–CH₃ and 1.4 OH per nm²", "r²SCAN+rVV10": -0.55, "rev-vdW-DF2": -0.48, "optB88-vdW": -0.74, "HSE06-D3(BJ)": -0.62, "ωB97M-V": -0.58}, {"member": "wurtzite CoO(0001) with 5.7 bridging OH per nm² (a model of cobalt's native oxide)", "note": "On the cobalt oxide, rev-vdW-DF2 and optB88-vdW nearly close the slab's gap (to 0.1 and 0.2 eV, against 0.9 in r²SCAN+rVV10 and 2.6 in HSE06-D3(BJ)), so their values there deserve less trust. For two layers' loss by heat they put the products 0.4 to 1.1 eV (18 to 36%) below r²SCAN+rVV10's, where HSE06-D3(BJ) put them 0.3 eV above.", "r²SCAN+rVV10": -0.38, "rev-vdW-DF2": -0.33, "optB88-vdW": -0.5, "HSE06-D3(BJ)": -0.41}, {"member": "α-cristobalite SiO₂(101) with 4.9 single silanols per nm²", "r²SCAN+rVV10": -0.47, "rev-vdW-DF2": -0.4, "optB88-vdW": -0.62, "HSE06-D3(BJ)": -0.51, "ωB97M-V": -0.52}, {"member": "β-Si₃N₄(0001) with 6.0 OH and 6.0 NH per nm²", "r²SCAN+rVV10": -0.45, "rev-vdW-DF2": -0.36, "optB88-vdW": -0.56, "HSE06-D3(BJ)": -0.47, "ωB97M-V": -0.48}]}, {"quantity": "the energy of the fastest reaction's top on the full layer, from the reactants, in eV"}, {"quantity": "the whole precursor's adsorption energy on the layer with one molecule missing, in eV", "methods_and_checks": ["Plane-wave PAW DFT on slabs in the DFT code. Learned potentials proposed the structures, r²SCAN+rVV10 converged them, and any other method is a single point on those. Energies have no zero-point terms. Each member has the fastest of its searched reactions, by transition-state theory at 250 °C and 10 Pa, so the sort can change along the series. A product can fall back until its by-product leaves, or until a further step uses it up, which is assumed to take a second. An H atom that splits off an arriving molecule on a metal is assumed not to return. The layer is one packing in a small periodic cell, on an ideal slab, and a missing molecule repeats in every cell. A real layer has a range of gaps, and boundaries and dirt, and can spread aside to make room. A co-reactant can also change it, as by hydrolysing a silane's remaining ligands. So these numbers don't say whether a real film grows. No barrier in a layer has been checked against a measurement. Forty cases on layers were searched again, from another seed and with twice the effort. In r²SCAN+rVV10, 76 bound states moved by 0.06 eV on average (5% of the binding), and three were lower by 0.2 to 0.9 eV. 126 reactions' tops moved by 0.15 eV (13% of their mean distance from the gas's level): 12 were lower by 0.2 to 1.3 eV, and 14 higher by 0.2 to 1.0. So the fastest rate at 250 °C moved over a hundredfold on 17 of 75 faces. Both searches share their potentials and their rules for sites, and can miss the same path. These are calculated steps on ideal slabs, and no forecast of whether or where a film grows, even where the methods agree. A rule that we built on such steps called 22 of 50 published cases of selective deposition rightly (44%), where always saying “no selectivity” gets 25."], "members": [{"member": "Ru(0001), with a quarter layer of O in hcp hollows (2×2)", "r²SCAN+rVV10": -3.03, "rev-vdW-DF2": -2.52, "optB88-vdW": -2.37}, {"member": "Si₀.₅Ge₀.₅(100), with OH on each dimer's Si and H on its Ge, on alternate sides of the row", "r²SCAN+rVV10": -0.57, "rev-vdW-DF2": -0.46, "optB88-vdW": -0.74, "HSE06-D3(BJ)": -0.59}, {"member": "W(110), with half a layer of O in threefold hollows (2×1)", "r²SCAN+rVV10": -0.79, "rev-vdW-DF2": -0.66, "optB88-vdW": -0.87}, {"member": "a disordered RuO₂ layer on Ru(0001), with 3.8 OH per nm² (a model of ruthenium's native oxide)", "r²SCAN+rVV10": -0.7, "rev-vdW-DF2": -0.18, "optB88-vdW": -0.64}, {"member": "amorphous Al₂O₃ with 7.2 OH per nm²", "r²SCAN+rVV10": -0.74, "rev-vdW-DF2": -0.59, "optB88-vdW": -0.95, "HSE06-D3(BJ)": -0.82, "ωB97M-V": -0.84}, {"member": "amorphous HfO₂ with 6.7 OH per nm²", "r²SCAN+rVV10": -0.78, "rev-vdW-DF2": -0.66, "optB88-vdW": -0.97, "HSE06-D3(BJ)": -0.91, "ωB97M-V": -0.85}, {"member": "amorphous InGaZnO₄ with 6.9 OH per nm²", "r²SCAN+rVV10": -0.61, "rev-vdW-DF2": -0.48, "optB88-vdW": -0.76, "HSE06-D3(BJ)": -0.61}, {"member": "amorphous Ta₂O₅ with 4.7 OH per nm²", "r²SCAN+rVV10": -0.48, "rev-vdW-DF2": -0.47, "optB88-vdW": -0.66, "HSE06-D3(BJ)": -0.55, "ωB97M-V": -0.52}, {"member": "amorphous TiO₂ with 4.1 OH per nm²", "r²SCAN+rVV10": -0.61, "rev-vdW-DF2": -0.52, "optB88-vdW": -0.76, "HSE06-D3(BJ)": -0.67, "ωB97M-V": -0.66}, {"member": "amorphous WO₃ with 4.1 OH per nm² (a model of tungsten's native oxide)", "r²SCAN+rVV10": -0.74, "rev-vdW-DF2": -0.64, "optB88-vdW": -0.94, "HSE06-D3(BJ)": -0.82}, {"member": "bare C54-TiSi₂(001)", "r²SCAN+rVV10": -3.11, "rev-vdW-DF2": -2.87, "optB88-vdW": -2.87}, {"member": "bare Cu(100)", "r²SCAN+rVV10": -1.5, "rev-vdW-DF2": -0.79, "optB88-vdW": -0.85}, {"member": "bare Mo(110)", "r²SCAN+rVV10": -5.61, "rev-vdW-DF2": -5.05, "optB88-vdW": -4.88}, {"member": "bare Pt(111)", "r²SCAN+rVV10": -4.08, "rev-vdW-DF2": -3.42, "optB88-vdW": -3.52}, {"member": "bare Rh(111)", "r²SCAN+rVV10": -3.48, "rev-vdW-DF2": -2.84, "optB88-vdW": -2.73}, {"member": "bare Ru(0001)", "r²SCAN+rVV10": -3.9, "rev-vdW-DF2": -3.33, "optB88-vdW": -3.19}, {"member": "bare Ru(10-10)", "r²SCAN+rVV10": -0.97, "rev-vdW-DF2": -0.77, "optB88-vdW": -0.99}, {"member": "bare Ta(110)", "r²SCAN+rVV10": -8.2, "rev-vdW-DF2": -6.97, "optB88-vdW": -6.76}, {"member": "bare W(110)", "r²SCAN+rVV10": -5.18, "rev-vdW-DF2": -4.67, "optB88-vdW": -4.59}, {"member": "bare β-Mo₂N(001)", "r²SCAN+rVV10": -3.27, "rev-vdW-DF2": -2.77, "optB88-vdW": -2.77}, {"member": "hydroxylated monoclinic HfO₂(-111), with 2.3 terminal OH and 2.3 bridging OH per nm²", "r²SCAN+rVV10": -0.66, "rev-vdW-DF2": -0.31, "optB88-vdW": -0.67, "HSE06-D3(BJ)": -0.61, "ωB97M-V": -0.71}, {"member": "hydroxylated wurtzite ZnO(0001), with 5.6 bridging OH per nm²", "r²SCAN+rVV10": -0.86, "rev-vdW-DF2": -0.67, "optB88-vdW": -0.99, "HSE06-D3(BJ)": -0.86, "ωB97M-V": -0.9}, {"member": "wurtzite CoO(0001) with 5.7 bridging OH per nm² (a model of cobalt's native oxide)", "note": "On the cobalt oxide, rev-vdW-DF2 and optB88-vdW nearly close the slab's gap (to 0.1 and 0.2 eV, against 0.9 in r²SCAN+rVV10 and 2.6 in HSE06-D3(BJ)), so their values there deserve less trust. For two layers' loss by heat they put the products 0.4 to 1.1 eV (18 to 36%) below r²SCAN+rVV10's, where HSE06-D3(BJ) put them 0.3 eV above.", "r²SCAN+rVV10": -0.84, "rev-vdW-DF2": -0.64, "optB88-vdW": -0.96, "HSE06-D3(BJ)": -0.85}, {"member": "α-cristobalite SiO₂(101) with 4.9 single silanols per nm²", "r²SCAN+rVV10": -0.76, "rev-vdW-DF2": -0.63, "optB88-vdW": -0.95, "HSE06-D3(BJ)": -0.77, "ωB97M-V": -0.8}, {"member": "β-Si₃N₄(0001) with 6.0 OH and 6.0 NH per nm²", "r²SCAN+rVV10": -0.7, "rev-vdW-DF2": -0.57, "optB88-vdW": -0.85, "HSE06-D3(BJ)": -0.73, "ωB97M-V": -0.77}]}, {"quantity": "the energy of the fastest reaction's top on the layer with one molecule missing, from the reactants, in eV"}]}